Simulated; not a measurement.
{"formula": "Y3Rh9Sn3P2", "space_group": "P-62m", "property": "Bader charges", "method": {"name": "r²SCAN, with Bader's analysis of the density", "program": "our DFT code", "known_error": "In our tests on over 100 crystals, our DFT code's and VASP's mean charges of an element differed by 0.01 e in the median, and by about 0.3 e at most, in perchlorates, where our DFT code's match a calculation with all the electrons."}, "notes": ["Sites are numbered by element in the order of the structure's list, and are given only where an element's atoms differ by 0.05 e or more.", "A Bader charge is not an oxidation state: in a salt it's usually smaller, and in an alloy it also counts how the atoms share the space.", "Our own script averages the atoms' charges, and gives any maximum of the density on a bond between two like atoms of a non-metal or metalloid to those atoms.", "Electrons between the atoms, as in an electride, count as an atom's unless the density has a maximum there.", "The values leave out spin–orbit coupling."], "values": {"mean_charges_e": {"Y": 1.75, "Rh": -0.67, "Sn": 0.48, "P": -0.34}, "charges_of_unlike_sites_e": {"Rh1": -0.77, "Rh2": -0.62}, "mean_basin_volumes_Å3": {"Y": 13.9, "Rh": 18.3, "Sn": 17.3, "P": 13.7}}, "structure": {"cell": {"a": 9.664, "c": 3.531}, "sites": [["Y", "3f", 0.3988, 0, 0], ["Rh", "3g", 0.1652, 0, 0.5], ["Rh", "6k", 0.1858, 0.6997, 0.5], ["Sn", "3f", 0.76, 0, 0], ["P", "2c", "1/3", "2/3", 0]], "relaxed_in": "r²SCAN", "starting_structure": "a guess, made by putting other elements into another crystal's structure, and relaxing or resizing it with learned potentials"}, "ground_state": {"method": "r²SCAN", "program": "our DFT code", "energy_above_hull_meV_per_atom": 0, "magnetic_order": "none"}, "run_times": {"this_property": ["Our DFT code, r²SCAN single point with Bader charges (17 atoms, 350 k-points): 47 s on 4 vCPUs (AMD EPYC)."]}}